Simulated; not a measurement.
{"material": "R-3m SrSn₂As₂(0001) on P3₂21 SiO₂(10-10)", "family": "metals on semiconductors and insulators", "design": {"substrate": "SiO2", "film": "SrSn2As2", "fit": 1}, "method": "One abrupt interface between two stoichiometric slabs in vacuum, at 0 K, with the film strained to the substrate. Indices are on the axes of each space group's standard setting. Each crystal was relaxed beforehand in r²SCAN+rVV10 in VASP. The learned potential PET-MAD ranked its faces and endings, and with D3 chose the arrangement, and but for magnetic metals and some other magnets set the film's thinning and inner displacements and each slab's far face, which DFT holds as they are. r²SCAN+rVV10 in our DFT code (PAW, 480 eV, dipole correction) relaxed up to 6 Å on each side of the interface, and the same atoms of each slab alone, for up to three pairs of endings. The values are those of the pair with the highest work of separation less the cost of its two cuts, which is the potential's less what the bare slabs gain in DFT. That pair's bare substrate is then looked up in a table, made once beforehand, of the slabs that this library's calculations relaxed for the same cut of that face. The lowest in the same cell and on the same k-mesh is taken, unless one on another mesh, or in a smaller cell that tiles this one, is clearly lower. Any with more paired anions is passed over. The table's slab is run as it stands, in this cell and on this k-mesh, and here it's 0.68 J/m² lower than the search's own. So the work of separation, the substrate's bare levels and the dipole are that slab's. The bare film is the search's own, and may not be its lowest. The film is then joined to that slab again, as it is wherever under 0.5 J/m² of work is left. On that build the new cell ends 0.15 J/m² below the first, so it's reported, and its positions from the learned potential are that placing's. The single points of both bare slabs are then that build's too, as are the bulk runs that line the slabs up. HSE06's edges are from an earlier build, and keep the places that they have there against the middle of r²SCAN+rVV10's gap. Band edges are those of the unstrained bulk crystals in HSE06, plus any spin–orbit shift, lined up by the atoms' potentials in each slab's middle, and followed to the interface along any field there.", "check_against_measurements": {"summary": "The barriers were compared with published measurements on 249 pairs, whatever face was measured and with a pair's two barriers related by its measured gap, and were 0.45 eV off for electrons and 0.53 for holes (root mean square), with the largest misses on wide gaps. Their differences between two substrates under one metal beat predicting none, though for electrons only narrowly without the gaps of over 5 eV, but those between two metals on one substrate didn't: they were 0.44 eV off against 0.38, though 70% of those measured at 0.2 eV or more had the right sign. The works were compared with those of 62 pairs, mostly from liquid drops on ceramics or glass and then raised by 28% (the median by which the solid metals' calculated surface energies exceed their liquids' measured surface tensions), and were 0.76 J/m² too high on average, most of all on nitrides, SiC and diamond, and their differences were worse than predicting none (1.04 against 0.54 J/m²). The dipole is unchecked. Where two metals' barriers were calculated to differ by 0.65 eV or more, the measured difference was typically a third of that, so a ranking of metals is the calculation's, and may not hold in real contacts. The 25 electron barriers that were calculated at 0.6 eV or less, with 1.5 eV or more for holes, were 0.5 eV too low on average. About a fifth of the library was added after this comparison: most of its magnets, ordered alloys and semimetals, every crystal of over 24 atoms, and those with Pr, Nd or a noble gas. Eleven electron barriers with those metals, seven of them Cr's, were then 0.77 eV off, or 0.43 without Cr on BN, which was 2.2 eV too low. Three more were stopped unfinished.", "properties": {"electron barrier": {"bar": "missed, with an error in a change of substrate of 0.63 eV, against a bar of 0.40 and 1.31 for predicting no change", "least_change_taken_as_resolved": "0.65 eV"}, "hole barrier": {"bar": "missed, with an error in a change of substrate of 0.80 eV, against a bar of 0.40 and 1.71 for predicting no change", "least_change_taken_as_resolved": "0.8 eV"}}, "failed": {"a barrier's change between two metals on one substrate": "an error of 0.44 eV, against a bar of 0.40 and 0.38 for predicting no change", "work of separation": "an error in a change of 1.04 J/m², against a bar of 0.45 and 0.54 for predicting no change"}}, "known_limit": "Against measurements of liquid metals on crystals with a gap, this method's works of separation did worse than predicting no change. They are those of ideal, clean faces, and can be many times the measured ones, above all on diamond, SiC and nitrides.", "warnings": ["Nothing tests how far the two crystals would react in time, or whether this interface could be grown. Other faces, endings or oxygen contents can give very different values."], "caution": "Some of these results are doubtful; see the notes after them.", "substrate": {"formula": "SiO2", "space_group": "P3_221", "lattice_lengths_A": [4.874, 4.874, 5.383], "face": "(10-10)", "cells_in_the_ending": 1, "outer_planes_before_relaxing": "O, SiO at 0.7 Å, SiO at 1.2 Å, O at 1.9 Å", "on_the_relaxed_bare_face": "each element's outermost atom lies at a depth of 0.0 Å for O and 0.6 Å for Si", "hse06_gap_eV": 7.86, "r2scan_rvv10_gap_without_spin_orbit_coupling_eV": 6.59, "spin_orbit_coupling_included": false, "bare_ionisation_energy_eV": 8.99, "bare_electron_affinity_eV": 1.13}, "film": {"formula": "SrSn2As2", "space_group": "R-3m", "lattice_lengths_A": [4.23, 4.23, 26.685], "face": "(0001)", "cells_in_the_ending": 1, "outer_planes_before_relaxing": "Sn, As at 1.4 Å", "on_the_relaxed_bare_face": "each element's outermost atom lies at a depth of 0.0 Å for Sn, 1.4 Å for As and 3.4 Å for Sr", "note": "The lattice lengths are the unstrained crystal's, and the bare levels the strained film's.", "bare_work_function_eV": 3.82}, "fit": "7 cells of SrSn₂As₂(0001) on 4 of SiO₂(10-10), with [5-4-10] along [0001], in 104.9 Å² and 250 atoms; the film is strained by +0.6% and −3.8% in the plane and +2.0% along its normal", "values": {"electron_barrier_eV": 3.18, "hole_barrier_eV": 4.68, "work_of_separation_J_per_m2": 0.44, "shortest_distance_across_A": 2.11, "interface_dipole_eV": -0.49}, "standard_errors": {"electron_barrier_eV": 0.1, "hole_barrier_eV": 0.1, "interface_dipole_eV": 0.1}, "definitions": {"electron_barrier_eV": "The substrate's conduction edge less the Fermi level.", "hole_barrier_eV": "The Fermi level less the substrate's valence edge.", "work_of_separation_J_per_m2": "The energy to part the interface into two relaxed slabs, with the film still strained.", "shortest_distance_across_A": "The shortest distance between an atom of the substrate and one of the film.", "interface_dipole_eV": "How far joining raises the film's levels against the substrate's, from where a common vacuum level puts them.", "standard_errors": "Rough allowances for tied endings, a field in a slab, charge in r²SCAN's bands or a semimetal's gap on the k-mesh. They aren't statistical, and leave out the method's own error."}, "search": ["the learned potential PET-MAD, with D3's dispersion, relaxed 64 placings of 2 pairs of endings, and has a work of separation of 1.20 J/m² for the first joined cell, against its own bare slabs", "SiO₂ ends, before relaxing and in one cell of its face, in O, SiO at 0.7 Å, SiO at 1.2 Å, O at 1.9 Å", "SrSn₂As₂ ends, before relaxing and in one cell of its face, in Sn, As at 1.4 Å"], "other_endings": ["with SiO₂ ending in O, Si at 0.6 Å, O at 1.1 Å, O at 1.7 Å, the search's own cells rank 0.67 J/m² behind in the same DFT, and that pair was taken no further"], "bonding": "shortest distance across 2.11 Å (Sn–O, the film's atom first); contacts within 1.17 times their covalent radii and 0.7 Å of both atoms' shortest: Sn–O 1.0 per nm² at 2.11 Å, Sn–Si 1.9 per nm² at 2.64–2.74 Å", "structure": {"cell_A": [[0.0, 10.766, 0.0], [-9.748, -5.383, 0.0], [0.0, 0.0, 53.76]], "symbols": "O Si O O O Si Si O O O Si O O O Si Si O O O Si O O O Si Si O O O Si O O O Si Si O O O Si O O O Si Si O O O Si O O O Si Si O O O Si O O O Si Si O O O Si O O O Si Si O O O Si O O O Si Si O O O Si O O O Si Si O O O Si O O O Si Si O O O Si O O O Si Si O O O Si O O O Si Si O O O Si O O O Si Si O O O Si O O O Si Si O O O Si O O O Si Si O O O Si O O O Si Si O O O Si O O O Si Si O O O Si O O O Si Si O O O Si O O O Si Si O O Sn As Sr As Sn Sn As Sr As Sn Sn As Sr As Sn Sn As Sr As Sn Sn As Sr As Sn Sn As Sr As Sn Sn As Sr As Sn Sn As Sr As Sn Sn As Sr As Sn Sn As Sr As Sn Sn As Sr As Sn Sn As Sr As Sn Sn As Sr As Sn Sn As Sr As Sn", "substrate_atoms": 180, "positions_from_the_learned_potential_A": [[-0.4, 4.51, 6.88], [-4.91, 3.75, 8.13], [-0.74, 2.42, 8.67], [-3.8, 4.2, 9.23], [-2.75, 1.18, 9.82], [-1.28, 1.79, 10.06], [-3.71, -0.0, 10.34], [-0.32, 0.6, 10.57], [-1.31, 2.97, 11.16], [-3.18, 4.76, 11.72], [-2.26, 3.58, 12.32], [-3.2, 2.4, 12.89], [-1.33, 4.19, 13.49], [-0.35, 1.19, 14.06], [-3.74, 1.79, 14.28], [-1.31, -0.0, 14.58], [-2.78, 0.6, 14.81], [-3.77, 2.98, 15.38], [-0.76, 4.78, 15.98], [-4.7, 3.59, 16.54], [-0.76, 2.4, 17.11], [-3.77, 4.19, 17.71], [-2.78, 1.19, 18.28], [-1.31, 1.79, 18.5], [-3.74, 0.0, 18.8], [-0.35, 0.6, 19.03], [-1.33, 2.98, 19.6], [-3.2, 4.78, 20.2], [-2.26, 3.59, 20.76], [-3.2, 2.4, 21.33], [-1.33, 4.19, 21.93], [-0.35, 1.19, 22.5], [-3.74, 1.79, 22.72], [-1.3, -0.03, 23.05], [-2.77, 0.62, 23.27], [-3.79, 2.99, 23.81], [-0.83, 4.61, 24.43], [-4.75, 3.54, 24.96], [-9.46, -2.9, 25.95], [-3.9, 4.36, 26.05], [-2.82, -0.46, 28.27], [-1.96, 0.77, 27.63], [-4.32, -0.81, 27.59], [-0.35, 0.62, 27.67], [-2.66, 1.99, 27.07], [-0.4, 9.89, 6.88], [-4.91, -1.63, 8.13], [-0.74, 7.8, 8.67], [-3.8, -1.19, 9.23], [-2.75, 6.56, 9.82], [-1.28, 7.18, 10.06], [-3.71, 5.38, 10.34], [-0.32, 5.98, 10.57], [-1.31, 8.35, 11.16], [-3.18, -0.62, 11.72], [-2.26, 8.96, 12.32], [-3.2, 7.78, 12.89], [-1.33, 9.58, 13.49], [-0.35, 6.57, 14.06], [-3.74, 7.18, 14.28], [-1.31, 5.38, 14.58], [-2.78, 5.99, 14.81], [-3.77, 8.37, 15.38], [-0.76, 10.16, 15.98], [-4.7, -1.79, 16.54], [-0.76, 7.78, 17.11], [-3.77, -1.19, 17.71], [-2.78, 6.57, 18.28], [-1.31, 7.18, 18.5], [-3.74, 5.38, 18.8], [-0.35, 5.99, 19.03], [-1.33, 8.37, 19.6], [-3.2, -0.6, 20.2], [-2.26, 8.97, 20.76], [-3.2, 7.78, 21.33], [-1.33, 9.58, 21.93], [-0.35, 6.57, 22.5], [-3.74, 7.18, 22.72], [-1.3, 5.35, 23.05], [-2.77, 6.0, 23.27], [-3.79, 8.37, 23.81], [-0.83, 10.0, 24.43], [-4.75, -1.84, 24.96], [-9.46, 2.48, 25.95], [-3.9, -1.02, 26.05], [-2.82, 4.92, 28.27], [-1.96, 6.15, 27.63], [-4.32, 4.58, 27.59], [-0.35, 6.01, 27.67], [-2.66, 7.38, 27.07], [-5.28, -0.88, 6.88], [-0.03, 3.75, 8.13], [-5.61, -2.96, 8.67], [-8.67, -1.19, 9.23], [-7.62, -4.21, 9.82], [-6.15, 7.18, 10.06], [-8.59, 5.38, 10.34], [-5.19, 5.98, 10.57], [-6.19, -2.41, 11.16], [-8.05, -0.62, 11.72], [-7.13, -1.8, 12.32], [-8.07, -2.99, 12.89], [-6.2, -1.19, 13.49], [-5.22, 6.57, 14.06], [-8.62, -3.59, 14.28], [-6.18, 5.38, 14.58], [-7.66, 5.99, 14.81], [-8.64, -2.4, 15.38], [-5.64, -0.6, 15.98], [-9.57, -1.79, 16.54], [-5.64, -2.98, 17.11], [-8.64, -1.19, 17.71], [-7.66, -4.19, 18.28], [-6.18, 7.18, 18.5], [-8.62, 5.38, 18.8], [-5.22, 5.99, 19.03], [-6.2, -2.4, 19.6], [-8.07, -0.6, 20.2], [-7.14, -1.79, 20.76], [-8.07, -2.98, 21.33], [-6.2, -1.19, 21.93], [-5.22, 6.57, 22.5], [-8.62, -3.59, 22.72], [-6.19, 5.38, 23.02], [-7.66, 6.0, 23.26], [-8.54, -2.27, 23.73], [-5.77, -0.72, 24.39], [-9.26, -1.56, 25.01], [-5.58, -3.07, 25.67], [-8.56, -0.29, 25.83], [-7.47, -3.74, 27.37], [-5.84, 7.33, 27.24], [-8.86, -4.26, 26.66], [-5.2, 5.93, 27.77], [-5.24, -2.11, 28.05], [-5.28, 4.51, 6.88], [-0.03, 9.14, 8.13], [-5.61, 2.42, 8.67], [-8.67, 4.2, 9.23], [-7.62, 1.18, 9.82], [-6.15, 1.79, 10.06], [-8.59, -0.0, 10.34], [-5.19, 0.6, 10.57], [-6.19, 2.97, 11.16], [-8.05, 4.76, 11.72], [-7.13, 3.58, 12.32], [-8.07, 2.4, 12.89], [-6.2, 4.19, 13.49], [-5.22, 1.19, 14.06], [-8.62, 1.79, 14.28], [-6.18, 0.0, 14.58], [-7.66, 0.6, 14.81], [-8.64, 2.98, 15.38], [-5.64, 4.78, 15.98], [-9.57, 3.59, 16.54], [-5.64, 2.4, 17.11], [-8.64, 4.19, 17.71], [-7.66, 1.19, 18.28], [-6.18, 1.79, 18.5], [-8.62, 0.0, 18.8], [-5.22, 0.6, 19.03], [-6.2, 2.98, 19.6], [-8.07, 4.78, 20.2], [-7.14, 3.59, 20.76], [-8.07, 2.4, 21.33], [-6.2, 4.19, 21.93], [-5.22, 1.19, 22.5], [-8.62, 1.79, 22.72], [-6.19, -0.01, 23.02], [-7.66, 0.62, 23.26], [-8.54, 3.11, 23.73], [-5.77, 4.66, 24.39], [-9.26, 3.83, 25.01], [-5.58, 2.32, 25.67], [-8.56, 5.09, 25.83], [-7.47, 1.64, 27.37], [-5.84, 1.94, 27.24], [-8.86, 1.12, 26.66], [-5.2, 0.55, 27.77], [-5.24, 3.27, 28.05], [-3.2, 8.14, 46.88], [-5.07, 6.62, 45.47], [-5.55, -1.81, 43.52], [-3.24, 8.21, 41.51], [-3.7, -0.25, 40.12], [-5.57, -1.77, 37.83], [-3.25, 8.23, 36.45], [-5.12, 6.72, 34.46], [-5.61, -1.71, 32.46], [-3.29, 8.3, 31.04], [-5.99, 0.45, 46.88], [-7.85, -1.07, 45.47], [-8.33, 1.26, 43.52], [-6.03, 0.52, 41.51], [-6.49, 2.83, 40.12], [-8.36, 1.3, 37.83], [-6.04, 0.54, 36.45], [-7.91, -0.97, 34.46], [-8.39, 1.36, 32.46], [-6.08, 0.61, 31.04], [-1.81, 1.22, 46.88], [-3.67, -0.31, 45.47], [-4.16, 2.03, 43.52], [-1.85, 1.29, 41.51], [-2.31, 3.6, 40.12], [-4.18, 2.07, 37.83], [-1.86, 1.31, 36.45], [-3.73, -0.2, 34.46], [-4.21, 2.13, 32.46], [-1.9, 1.38, 31.04], [-8.77, 3.52, 46.88], [-0.89, 7.38, 45.47], [-1.37, 9.72, 43.52], [-8.81, 3.6, 41.51], [-9.27, -4.86, 40.12], [-1.39, 9.76, 37.83], [-8.82, 3.61, 36.45], [-0.95, 7.49, 34.46], [-1.43, 9.82, 32.46], [-8.86, 3.68, 31.04], [-4.59, 4.29, 46.88], [-6.46, 2.77, 45.47], [-6.94, 5.11, 43.52], [-4.63, 4.36, 41.51], [-5.09, 6.67, 40.12], [-6.97, 5.15, 37.83], [-4.64, 4.38, 36.45], [-6.52, 2.87, 34.46], [-7.0, 5.21, 32.46], [-4.68, 4.45, 31.04], [-0.42, 5.06, 46.88], [-2.28, 3.54, 45.47], [-2.76, 5.88, 43.52], [-0.46, 5.13, 41.51], [-0.92, 7.44, 40.12], [-2.79, 5.92, 37.83], [-0.47, 5.15, 36.45], [-2.34, 3.64, 34.46], [-2.82, 5.98, 32.46], [-0.51, 5.22, 31.04], [-7.38, -3.4, 46.88], [-9.24, -4.92, 45.47], [-9.73, -2.58, 43.52], [-7.42, -3.32, 41.51], [-7.88, -1.02, 40.12], [-0.0, 2.84, 37.83], [-7.43, -3.31, 36.45], [-9.3, -4.82, 34.46], [-0.04, 2.9, 32.46], [-7.47, -3.24, 31.04]], "relaxed_positions_A": [[-0.4, 4.51, 6.88], [-4.91, 3.75, 8.13], [-0.74, 2.42, 8.67], [-3.8, 4.2, 9.23], [-2.75, 1.18, 9.82], [-1.28, 1.79, 10.06], [-3.71, -0.0, 10.34], [-0.32, 0.6, 10.57], [-1.31, 2.97, 11.16], [-3.18, 4.76, 11.72], [-2.26, 3.58, 12.32], [-3.2, 2.4, 12.89], [-1.33, 4.19, 13.49], [-0.35, 1.19, 14.06], [-3.74, 1.79, 14.28], [-1.31, 0.0, 14.58], [-2.78, 0.6, 14.81], [-3.77, 2.98, 15.38], [-0.76, 4.78, 15.98], [-4.7, 3.59, 16.54], [-0.76, 2.4, 17.11], [-3.77, 4.19, 17.71], [-2.78, 1.19, 18.28], [-1.31, 1.79, 18.5], [-3.74, 0.0, 18.8], [-0.35, 0.6, 19.03], [-1.33, 2.98, 19.6], [-3.2, 4.78, 20.2], [-2.26, 3.59, 20.76], [-3.2, 2.4, 21.33], [-1.33, 4.19, 21.93], [-0.35, 1.19, 22.5], [-3.74, 1.79, 22.72], [-1.3, -0.03, 23.05], [-2.77, 0.62, 23.27], [-3.76, 3.01, 23.78], [-0.83, 4.6, 24.42], [-4.7, 3.59, 24.94], [-9.48, -2.9, 25.98], [-3.8, 4.35, 26.03], [-2.88, -0.47, 28.34], [-1.95, 0.95, 28.18], [-4.3, -0.77, 27.55], [-0.35, 0.7, 27.81], [-2.68, 2.14, 27.54], [-0.4, 9.89, 6.88], [-4.91, -1.63, 8.13], [-0.74, 7.8, 8.67], [-3.8, -1.19, 9.23], [-2.75, 6.56, 9.82], [-1.28, 7.18, 10.06], [-3.71, 5.38, 10.34], [-0.32, 5.98, 10.57], [-1.31, 8.35, 11.16], [-3.18, -0.62, 11.72], [-2.26, 8.96, 12.32], [-3.2, 7.78, 12.89], [-1.33, 9.58, 13.49], [-0.35, 6.57, 14.06], [-3.74, 7.18, 14.28], [-1.31, 5.38, 14.58], [-2.78, 5.99, 14.81], [-3.77, 8.37, 15.38], [-0.76, 10.16, 15.98], [-4.7, -1.79, 16.54], [-0.76, 7.78, 17.11], [-3.77, -1.19, 17.71], [-2.78, 6.57, 18.28], [-1.31, 7.18, 18.5], [-3.74, 5.38, 18.8], [-0.35, 5.99, 19.03], [-1.33, 8.37, 19.6], [-3.2, -0.6, 20.2], [-2.26, 8.97, 20.76], [-3.2, 7.78, 21.33], [-1.33, 9.58, 21.93], [-0.35, 6.57, 22.5], [-3.74, 7.18, 22.72], [-1.3, 5.35, 23.05], [-2.76, 6.0, 23.28], [-3.79, 8.38, 23.79], [-0.85, 9.97, 24.41], [-4.75, -1.83, 24.94], [-9.54, 2.45, 25.96], [-3.82, -1.12, 26.05], [-2.78, 4.94, 28.34], [-1.51, 5.9, 28.71], [-4.21, 4.59, 27.57], [-0.23, 5.93, 27.71], [-1.89, 7.37, 29.17], [-5.28, -0.88, 6.88], [-0.03, 3.75, 8.13], [-5.61, -2.96, 8.67], [-8.67, -1.19, 9.23], [-7.62, -4.21, 9.82], [-6.15, 7.18, 10.06], [-8.59, 5.38, 10.34], [-5.19, 5.98, 10.57], [-6.19, -2.41, 11.16], [-8.05, -0.62, 11.72], [-7.13, -1.8, 12.32], [-8.07, -2.99, 12.89], [-6.2, -1.19, 13.49], [-5.22, 6.57, 14.06], [-8.62, -3.59, 14.28], [-6.18, 5.38, 14.58], [-7.66, 5.99, 14.81], [-8.64, -2.4, 15.38], [-5.64, -0.6, 15.98], [-9.57, -1.79, 16.54], [-5.64, -2.98, 17.11], [-8.64, -1.19, 17.71], [-7.66, -4.19, 18.28], [-6.18, 7.18, 18.5], [-8.62, 5.38, 18.8], [-5.22, 5.99, 19.03], [-6.2, -2.4, 19.6], [-8.07, -0.6, 20.2], [-7.14, -1.79, 20.76], [-8.07, -2.98, 21.33], [-6.2, -1.19, 21.93], [-5.22, 6.57, 22.5], [-8.62, -3.59, 22.72], [-6.19, 5.38, 23.02], [-7.66, 6.0, 23.26], [-8.54, -2.29, 23.74], [-5.73, -0.67, 24.4], [-9.27, -1.57, 25.02], [-5.59, -3.05, 25.62], [-8.53, -0.29, 25.8], [-7.46, -3.78, 27.35], [-5.86, 7.33, 27.19], [-8.92, -4.27, 26.72], [-5.06, 6.0, 27.68], [-5.24, -2.09, 27.99], [-5.28, 4.51, 6.88], [-0.03, 9.14, 8.13], [-5.61, 2.42, 8.67], [-8.67, 4.2, 9.23], [-7.62, 1.18, 9.82], [-6.15, 1.79, 10.06], [-8.59, -0.0, 10.34], [-5.19, 0.6, 10.57], [-6.19, 2.97, 11.16], [-8.05, 4.76, 11.72], [-7.13, 3.58, 12.32], [-8.07, 2.4, 12.89], [-6.2, 4.19, 13.49], [-5.22, 1.19, 14.06], [-8.62, 1.79, 14.28], [-6.18, 0.0, 14.58], [-7.66, 0.6, 14.81], [-8.64, 2.98, 15.38], [-5.64, 4.78, 15.98], [-9.57, 3.59, 16.54], [-5.64, 2.4, 17.11], [-8.64, 4.19, 17.71], [-7.66, 1.19, 18.28], [-6.18, 1.79, 18.5], [-8.62, 0.0, 18.8], [-5.22, 0.6, 19.03], [-6.2, 2.98, 19.6], [-8.07, 4.78, 20.2], [-7.14, 3.59, 20.76], [-8.07, 2.4, 21.33], [-6.2, 4.19, 21.93], [-5.22, 1.19, 22.5], [-8.62, 1.79, 22.72], [-6.19, -0.0, 23.01], [-7.66, 0.62, 23.25], [-8.55, 3.09, 23.76], [-5.72, 4.71, 24.4], [-9.3, 3.8, 25.04], [-5.54, 2.35, 25.6], [-8.64, 5.07, 25.89], [-7.46, 1.69, 27.29], [-5.84, 1.99, 27.16], [-8.86, 1.1, 26.65], [-5.2, 0.58, 27.63], [-5.26, 3.33, 27.97], [-3.35, 8.08, 46.7], [-5.22, 6.55, 45.28], [-5.7, -1.88, 43.33], [-3.39, 8.15, 41.32], [-3.85, -0.31, 39.94], [-5.72, -1.83, 37.65], [-3.4, 8.17, 36.26], [-5.29, 6.67, 34.29], [-5.85, -1.76, 32.46], [-3.28, 8.16, 30.54], [-6.14, 0.39, 46.7], [-8.0, -1.14, 45.28], [-8.49, 1.2, 43.33], [-6.18, 0.46, 41.32], [-6.64, 2.77, 39.94], [-8.51, 1.24, 37.65], [-6.19, 0.48, 36.26], [-8.09, -1.01, 34.3], [-8.57, 1.34, 32.2], [-6.23, 0.39, 30.87], [-1.96, 1.16, 46.7], [-3.83, -0.37, 45.28], [-4.31, 1.97, 43.33], [-2.0, 1.23, 41.32], [-2.46, 3.54, 39.94], [-4.33, 2.01, 37.65], [-2.01, 1.25, 36.26], [-3.87, -0.29, 34.23], [-4.31, 2.03, 32.17], [-2.0, 1.27, 30.91], [-8.92, 3.46, 46.7], [-1.04, 7.32, 45.28], [-1.52, 9.66, 43.33], [-8.96, 3.53, 41.32], [-9.42, -4.92, 39.94], [-1.55, 9.7, 37.65], [-8.97, 3.55, 36.26], [-1.09, 7.46, 34.28], [-1.51, 9.73, 32.17], [-8.95, 3.67, 30.73], [-4.75, 4.23, 46.7], [-6.61, 2.71, 45.28], [-7.09, 5.05, 43.33], [-4.78, 4.3, 41.32], [-5.25, 6.61, 39.94], [-7.12, 5.09, 37.65], [-4.8, 4.32, 36.26], [-6.64, 2.79, 34.25], [-7.14, 5.13, 32.33], [-4.83, 4.45, 30.92], [-0.57, 5.0, 46.7], [-2.43, 3.48, 45.28], [-2.92, 5.81, 43.33], [-0.61, 5.07, 41.32], [-1.07, 7.38, 39.94], [-2.94, 5.86, 37.65], [-0.62, 5.09, 36.26], [-2.5, 3.58, 34.28], [-2.95, 5.96, 32.34], [-0.71, 5.16, 31.1], [-7.53, -3.46, 46.7], [-9.4, -4.98, 45.28], [-9.88, -2.64, 43.33], [-7.57, -3.39, 41.32], [-8.03, -1.08, 39.94], [-0.15, 2.78, 37.65], [-7.58, -3.37, 36.26], [-9.44, -4.89, 34.27], [-0.18, 2.8, 32.19], [-7.46, -3.28, 30.89]], "largest_force_eV_per_A": 0.029}, "notes_on_the_results": {"warnings": ["Alone, the slab of SiO₂ has states deep in its gap, as a face that isn't fully reconstructed does. Its bare levels, the dipole and the work may therefore be far from a real surface's, and so may the line-up where the crystals hardly bond.", "SrSn₂As₂ has few states at its Fermi level, which its faces, strain or doping can therefore move, and it's calculated without spin–orbit coupling. On this k-mesh its slab shows a gap of 0.20 eV, within which that level is unsure, and the standard errors allow half of it.", "The joined cell has rearranged, moving an atom of O in SiO₂ by 2.7 Å, and another search could end elsewhere.", "Alone, the slab of SiO₂ has rearranged, moving an atom of O by 2.5 Å. Its bare levels are that slab's, and the work is measured against it.", "The comparison with measurements had each search's own bare slabs and joined cell, so it doesn't test a work that is found this way."]}, "run_times": ["structure search with the learned potential PET-MAD and D3 (250 atoms): 1,162 s on 16 vCPUs (AMD EPYC).", "r²SCAN+rVV10 potentials and edges of a bulk crystal in our DFT code (9 atoms): 8 s on 16 vCPUs (AMD EPYC).", "HSE06 band edges of a bulk crystal in our DFT code (9 atoms): 16 s on 16 vCPUs (AMD EPYC).", "r²SCAN+rVV10 relaxation of a slab in our DFT code, 5 runs (70 to 250 atoms): 102 to 1,917 s each on 16 vCPUs (AMD EPYC, Intel Xeon).", "r²SCAN+rVV10 single point of a slab in our DFT code, 2 runs (250 atoms): 618 to 1,013 s each on 60 vCPUs (Intel Xeon).", "r²SCAN+rVV10 single point of a slab in our DFT code, 3 runs (70 to 180 atoms): 243 to 322 s each on 16 vCPUs (AMD EPYC, Intel Xeon).", "r²SCAN+rVV10 single point of the table's slab in our DFT code (180 atoms): 463 s on 16 vCPUs (Intel Xeon).", "r²SCAN+rVV10 single point of a slab in our DFT code, 2 runs (250 atoms): 494 to 558 s each on 60 vCPUs (Intel Xeon).", "r²SCAN+rVV10 single point of a slab in our DFT code (180 atoms): 108 s on 32 vCPUs (Intel Xeon).", "r²SCAN+rVV10 single point of a slab in our DFT code (70 atoms): 399 s on 16 vCPUs (Intel Xeon).", "potentials and band edges of a bulk crystal in our DFT code, in r²SCAN+rVV10 (9 atoms): 6 s on 16 vCPUs (Intel Xeon).", "search of a film's placings with the learned potential PET-MAD and D3 (250 atoms): 234 s on 16 vCPUs (AMD EPYC).", "r²SCAN+rVV10 relaxation of a slab in our DFT code (250 atoms): 507 s on 32 vCPUs (AMD EPYC).", "HSE06 band edges of SiO₂, at listed points and over the zone, in our DFT code (9 atoms): 8 s on 16 vCPUs (AMD EPYC)."]}